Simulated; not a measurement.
{"formula": "MgZr5Sb3", "space_group": "P6_3/mcm", "property": "plasma frequency and Fermi velocity", "method": {"name": "r²SCAN", "program": "The DFT code and BoltzTraP2 26.3.1", "known_error": "In our tests on 28 metals, its plasma frequencies missed the measured ones by 13% in the median and were mostly too high, most of all in the magnets Fe and FeSn, at 1.7 and 2.6 times the measured."}, "notes": ["BoltzTraP2 interpolated the bands from 324 irreducible k-points. The sums over the Fermi surface are at 300 K, without spin–orbit coupling. The plasma frequency is Drude's, unscreened. All electrons are taken to have one mean free path λ, which isn't calculated. Correlations that make electrons heavier are left out."], "structure": {"cell": {"a": 8.71, "c": 5.912}, "sites": [["Mg", "2b", 0, 0, 0], ["Zr", "4d", "1/3", "2/3", 0], ["Zr", "6g", 0.2836, 0, 0.25], ["Sb", "6g", 0.6227, 0, 0.25]], "relaxed_in": "r²SCAN", "starting_structure": "a guess, made by putting other elements into another crystal's structure, and relaxing or resizing it with learned potentials"}, "values": {"plasma_frequency_eV": 2.65, "rms_fermi_velocity_1e5_m_per_s": 3.42, "resistivity_times_mean_free_path_1e-16_ohm_m2": 25.7, "lowest_plasma_frequency_eV": 2.42, "highest_plasma_frequency_eV": 3.05, "resistivity_times_mean_free_path_along_best_axis_1e-16_ohm_m2": 20.5, "resistivity_times_mean_free_path_along_worst_axis_1e-16_ohm_m2": 29.4}, "ground_state": {"method": "r²SCAN", "program": "dft", "energy_above_hull_meV_per_atom": 63, "magnetic_order": "none"}, "notes_on_the_results": {"notes": ["The plasma frequency is 2.42 eV in the ab plane and 3.05 along c, with a root mean square of 2.65. On their own k-mesh, these sums have 0.50 states per eV and atom at the Fermi level.", "The resistivity times λ is 29.4 × 10⁻¹⁶ Ω m² in the ab plane and 20.5 along c, with a harmonic mean of 25.7."]}, "run_times": {"this_property": ["r²SCAN single point with band energies, 7 runs (18 atoms, 175 k-points): from 12 s (bands at 30 k-points) to 96 s (bands at 320 k-points) on 16 vCPUs (Intel Xeon), summing to 5.0 min.", "BoltzTraP2, band interpolation and Boltzmann transport, 4 runs (18 atoms, 10 bands): from 3 s (30 irreducible k-points) to 4 s (324 irreducible k-points) on 4 vCPUs (Intel Xeon), summing to 13 s.", "Together these used 80 vCPU-minutes."]}}